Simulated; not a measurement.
{"material": "Fm-3m YSe(100) on Fm-3m CrN(100)", "family": "metals on semiconductors and insulators", "design": {"substrate": "CrN", "film": "YSe", "fit": 1}, "method": "One abrupt interface between two stoichiometric slabs in vacuum, at 0 K, with the film strained to the substrate. Indices are on the axes of each space group's standard setting. Each crystal was relaxed beforehand in r²SCAN+rVV10 in VASP. The learned potential PET-MAD ranked its faces and endings, and with D3 chose the arrangement, and but for magnetic metals and some other magnets set the film's thinning and inner displacements and each slab's far face, which DFT holds as they are. r²SCAN+rVV10 in our DFT code (PAW, 480 eV, dipole correction) relaxed up to 6 Å on each side of the interface, and the same atoms of each slab alone, for up to three pairs of endings. The values are those of the pair with the highest work of separation less the cost of its two cuts, which is the potential's less what the bare slabs gain in DFT. Band edges are those of the unstrained bulk crystals in HSE06, plus any spin–orbit shift from r²SCAN in VASP, lined up by the atoms' potentials in each slab's middle, and followed to the interface along any field there.", "check_against_measurements": {"summary": "The barriers were compared with published measurements on 249 pairs, whatever face was measured and with a pair's two barriers related by its measured gap, and were 0.45 eV off for electrons and 0.53 for holes (root mean square), with the largest misses on wide gaps. Their differences between two substrates under one metal beat predicting none, though for electrons only narrowly without the gaps of over 5 eV, but those between two metals on one substrate didn't: they were 0.44 eV off against 0.38, though 70% of those measured at 0.2 eV or more had the right sign. The works were compared with those of 62 pairs, mostly from liquid drops on ceramics or glass and then raised by 28% (the median by which the solid metals' calculated surface energies exceed their liquids' measured surface tensions), and were 0.76 J/m² too high on average, most of all on nitrides, SiC and diamond, and their differences were worse than predicting none (1.04 against 0.54 J/m²). The dipole is unchecked. Where two metals' barriers were calculated to differ by 0.65 eV or more, the measured difference was typically a third of that, so a ranking of metals is the calculation's, and may not hold in real contacts. The 25 electron barriers that were calculated at 0.6 eV or less, with 1.5 eV or more for holes, were 0.5 eV too low on average. About a fifth of the library was added after this comparison: most of its magnets, ordered alloys and semimetals, every crystal of over 24 atoms, and those with Pr, Nd or a noble gas. Eleven electron barriers with those metals, seven of them Cr's, were then 0.77 eV off, or 0.43 without Cr on BN, which was 2.2 eV too low. Three more were stopped unfinished.", "properties": {"electron barrier": {"bar": "missed, with an error in a change of substrate of 0.63 eV, against a bar of 0.40 and 1.31 for predicting no change", "least_change_taken_as_resolved": "0.65 eV"}, "hole barrier": {"bar": "missed, with an error in a change of substrate of 0.80 eV, against a bar of 0.40 and 1.71 for predicting no change", "least_change_taken_as_resolved": "0.8 eV"}}, "failed": {"a barrier's change between two metals on one substrate": "an error of 0.44 eV, against a bar of 0.40 and 0.38 for predicting no change", "work of separation": "an error in a change of 1.04 J/m², against a bar of 0.45 and 0.54 for predicting no change"}}, "known_limit": "Against measurements of liquid metals on crystals with a gap, this method's works of separation did worse than predicting no change. They are those of ideal, clean faces, and can be many times the measured ones, above all on diamond, SiC and nitrides. Our DFT code often warns that a k-mesh, which is shifted off Γ, lacks the crystal's symmetry. For 107 bulk crystals with that warning, the HSE06 gaps were within 0.1 eV of VASP's. Its effect on the slabs is untested.", "warnings": ["Real CrN has another antiferromagnetic order than this one.", "HSE06 can miss a magnet's gap by over 1 eV. It makes those of iron(III)'s and chromium(III)'s oxides too wide, and those of manganese(II)'s compounds too narrow.", "Nothing tests how far the two crystals would react in time, or whether this interface could be grown. Other faces, endings or oxygen contents can give very different values."], "caution": "Some of these results are doubtful; see the notes after them.", "substrate": {"formula": "CrN", "space_group": "Fm-3m", "lattice_lengths_A": [4.15, 4.15, 4.15], "face": "(100)", "cells_in_the_ending": 1, "outer_planes_before_relaxing": "Cr₂N₂, Cr₂N₂ at 2.1 Å", "on_the_relaxed_bare_face": "each element's outermost atom lies at a depth of 0.0 Å for N and 0.1 Å for Cr", "space_group_note": "The group is that without the spins. The cell was relaxed in a magnetic order of lower symmetry.", "hse06_gap_eV": 1.62, "r2scan_rvv10_gap_without_spin_orbit_coupling_eV": 0.29, "spin_orbit_coupling_included": false, "bare_ionisation_energy_eV": 4.9, "bare_electron_affinity_eV": 3.28}, "film": {"formula": "YSe", "space_group": "Fm-3m", "lattice_lengths_A": [5.742, 5.742, 5.742], "face": "(100)", "cells_in_the_ending": 1, "outer_planes_before_relaxing": "YSe, YSe at 2.9 Å", "on_the_relaxed_bare_face": "each element's outermost atom lies at a depth of 0.0 Å for Se and 0.4 Å for Y", "note": "The lattice lengths are the unstrained crystal's, and the bare levels the strained film's.", "bare_work_function_eV": 2.6}, "fit": "2 cells of YSe(100) on 2 of CrN(100), with [010] along [01-1], in 34.4 Å² and 108 atoms; the film is strained by +4.0% and +0.4% in the plane and −0.4% along its normal", "values": {"electron_barrier_eV": 0.48, "hole_barrier_eV": 1.13, "work_of_separation_J_per_m2": 1.61, "shortest_distance_across_A": 2.32, "interface_dipole_eV": -1.17}, "standard_errors": {"electron_barrier_eV": 0.2, "hole_barrier_eV": 0.2, "interface_dipole_eV": 0.2}, "definitions": {"electron_barrier_eV": "The substrate's conduction edge less the Fermi level.", "hole_barrier_eV": "The Fermi level less the substrate's valence edge.", "work_of_separation_J_per_m2": "The energy to part the interface into two relaxed slabs, with the film still strained.", "shortest_distance_across_A": "The shortest distance between an atom of the substrate and one of the film.", "interface_dipole_eV": "How far joining raises the film's levels against the substrate's, from where a common vacuum level puts them.", "standard_errors": "Rough allowances for tied endings, a field in a slab, charge in r²SCAN's bands or a semimetal's gap on the k-mesh. They aren't statistical, and leave out the method's own error."}, "search": ["the learned potential PET-MAD, with D3's dispersion, relaxed 32 placings, and has a work of separation of 0.61 J/m² for this one", "CrN ends, before relaxing and in one cell of its face, in Cr₂N₂, Cr₂N₂ at 2.1 Å", "YSe ends, before relaxing and in one cell of its face, in YSe, YSe at 2.9 Å", "the potential has no spin, and was given Al in place of Cr", "in the search, magnetic CrN kept its bulk's structure throughout"], "other_endings": [], "bonding": "shortest distance across 2.32 Å (Y–N, the film's atom first); contacts within 1.17 times their covalent radii and 0.7 Å of both atoms' shortest: Y–N 5.8 per nm² at 2.32 Å", "magnetism": ["bulk CrN is antiferromagnetic, with 2.8 µB on Cr, which came lowest from 3 collinear starts in VASP's r²SCAN before it was relaxed, by 23 meV for each magnetic atom; longer and non-collinear orders weren't tried, and the real crystal's may differ", "in our DFT code's spheres, which differ from VASP's, its magnetic atoms nearest the interface have 2.4 to 2.6 µB on Cr, against 2.3 µB on Cr at the bare face; inside the slab they have 2.3 to 2.4 µB on Cr", "CrN's cells are counted as magnetic ones, and its slab's moments needn't cancel", "with spins started as in the bulk, the joined cell has 0.0 µB, and its parts 0.0"], "moments_of_the_structures_atoms_bohr_magnetons": [2.42, -0.0, -2.42, 0.0, 2.35, 0.04, -2.35, -0.04, 2.37, -0.0, -2.37, 0.0, 2.36, -0.0, -2.36, 0.0, 2.36, 0.0, -2.36, -0.0, 2.36, -0.0, -2.36, 0.0, 2.37, -0.0, -2.37, -0.0, 2.36, 0.0, -2.33, -0.0, 2.34, 0.0, -2.34, 0.01, 2.25, -0.03, -2.31, 0.03, 2.56, -0.0, -2.56, -0.01, 2.42, -0.0, -2.42, 0.0, 2.35, 0.04, -2.35, -0.04, 2.37, -0.0, -2.37, 0.0, 2.36, -0.0, -2.36, 0.0, 2.36, 0.0, -2.36, -0.0, 2.36, 0.0, -2.36, -0.0, 2.37, 0.0, -2.37, 0.0, 2.33, 0.0, -2.36, -0.0, 2.32, -0.01, -2.32, -0.0, 2.31, -0.01, -2.26, 0.01, 2.37, 0.01, -2.37, 0.0, 0.0, -0.0, 0.0, -0.0, -0.0, 0.0, 0.0, 0.0, 0.01, 0.0, -0.0, 0.0, -0.0, 0.0, 0.0, -0.0, -0.0, -0.0, -0.01, -0.0], "structure": {"cell_A": [[0.0, 5.765, 0.0], [-5.971, 0.0, 0.0], [0.0, 0.0, 50.4]], "symbols": "Cr N Cr N Cr N Cr N Cr N Cr N Cr N Cr N Cr N Cr N Cr N Cr N Cr N Cr N Cr N Cr N Cr N Cr N Cr N Cr N Cr N Cr N Cr N Cr N Cr N Cr N Cr N Cr N Cr N Cr N Cr N Cr N Cr N Cr N Cr N Cr N Cr N Cr N Cr N Cr N Cr N Cr N Cr N Cr N Y Se Y Se Y Se Y Se Y Se Y Se Y Se Y Se Y Se Y Se", "substrate_atoms": 88, "positions_from_the_learned_potential_A": [[-0.0, 1.84, 7.5], [-1.49, 3.28, 7.5], [-0.0, 4.72, 7.5], [-1.49, 0.4, 7.5], [-1.49, 3.38, 9.57], [-0.0, 4.83, 9.57], [-1.49, 0.5, 9.57], [-0.0, 1.94, 9.57], [-0.0, 4.93, 11.64], [-1.49, 0.61, 11.64], [-0.0, 2.05, 11.64], [-1.49, 3.49, 11.64], [-1.49, 0.71, 13.72], [-0.0, 2.15, 13.72], [-1.49, 3.59, 13.72], [-0.0, 5.03, 13.72], [-0.0, 2.26, 15.79], [-1.49, 3.7, 15.79], [-0.0, 5.14, 15.79], [-1.49, 0.82, 15.79], [-1.49, 3.8, 17.86], [-0.0, 5.24, 17.86], [-1.49, 0.92, 17.86], [-0.0, 2.36, 17.86], [-0.0, 5.35, 19.93], [-1.49, 1.02, 19.93], [-0.0, 2.47, 19.93], [-1.49, 3.91, 19.93], [-1.49, 1.13, 22.0], [-0.0, 2.57, 22.0], [-1.49, 4.01, 22.0], [-0.0, 5.45, 22.0], [-0.0, 2.67, 24.08], [-1.49, 4.12, 24.08], [-0.0, 5.56, 24.08], [-1.49, 1.23, 24.08], [-1.49, 4.22, 26.15], [0.0, 5.66, 26.15], [-1.49, 1.34, 26.15], [-0.0, 2.78, 26.15], [-2.99, -0.0, 28.22], [-1.49, 1.44, 28.22], [-2.99, 2.88, 28.22], [-1.49, 4.32, 28.22], [-2.99, 1.84, 7.5], [-4.48, 3.28, 7.5], [-2.99, 4.72, 7.5], [-4.48, 0.4, 7.5], [-4.48, 3.38, 9.57], [-2.99, 4.83, 9.57], [-4.48, 0.5, 9.57], [-2.99, 1.94, 9.57], [-2.99, 4.93, 11.64], [-4.48, 0.61, 11.64], [-2.99, 2.05, 11.64], [-4.48, 3.49, 11.64], [-4.48, 0.71, 13.72], [-2.99, 2.15, 13.72], [-4.48, 3.59, 13.72], [-2.99, 5.03, 13.72], [-2.99, 2.26, 15.79], [-4.48, 3.7, 15.79], [-2.99, 5.14, 15.79], [-4.48, 0.82, 15.79], [-4.48, 3.8, 17.86], [-2.99, 5.24, 17.86], [-4.48, 0.92, 17.86], [-2.99, 2.36, 17.86], [-2.99, 5.35, 19.93], [-4.48, 1.02, 19.93], [-2.99, 2.47, 19.93], [-4.48, 3.91, 19.93], [-4.48, 1.13, 22.0], [-2.99, 2.57, 22.0], [-4.48, 4.01, 22.0], [-2.99, 5.45, 22.0], [-2.99, 2.67, 24.08], [-4.48, 4.12, 24.08], [-2.99, 5.56, 24.08], [-4.48, 1.23, 24.08], [-4.48, 4.22, 26.15], [-2.99, 5.66, 26.15], [-4.48, 1.34, 26.15], [-2.99, 2.78, 26.15], [0.0, 0.0, 28.22], [-4.48, 1.44, 28.22], [0.0, 2.88, 28.22], [-4.48, 4.32, 28.22], [-1.31, 1.42, 42.53], [-4.3, 1.42, 42.9], [-4.3, 1.42, 39.95], [-1.31, 1.42, 39.83], [-1.31, 1.42, 37.04], [-4.29, 1.42, 37.04], [-4.3, 1.42, 34.19], [-1.32, 1.42, 34.17], [-1.4, 1.42, 31.38], [-4.34, 1.41, 31.35], [-4.3, 4.31, 42.53], [-1.31, 4.31, 42.9], [-1.31, 4.3, 39.95], [-4.29, 4.3, 39.83], [-4.29, 4.3, 37.04], [-1.31, 4.3, 37.04], [-1.3, 4.3, 34.19], [-4.29, 4.3, 34.18], [-4.25, 4.29, 31.39], [-1.28, 4.3, 31.35]], "relaxed_positions_A": [[0.0, 1.84, 7.5], [-1.49, 3.28, 7.5], [0.0, 4.72, 7.5], [-1.49, 0.4, 7.5], [-1.49, 3.38, 9.57], [0.0, 4.83, 9.57], [-1.49, 0.5, 9.57], [0.0, 1.94, 9.57], [0.0, 4.93, 11.64], [-1.49, 0.61, 11.64], [0.0, 2.05, 11.64], [-1.49, 3.49, 11.64], [-1.49, 0.71, 13.72], [0.0, 2.15, 13.72], [-1.49, 3.59, 13.72], [0.0, 5.03, 13.72], [0.0, 2.26, 15.79], [-1.49, 3.7, 15.79], [0.0, 5.14, 15.79], [-1.49, 0.82, 15.79], [-1.49, 3.8, 17.86], [0.0, 5.24, 17.86], [-1.49, 0.92, 17.86], [0.0, 2.36, 17.86], [0.0, 5.35, 19.93], [-1.49, 1.02, 19.93], [0.0, 2.47, 19.93], [-1.49, 3.91, 19.93], [-1.49, 1.13, 22.0], [0.0, 2.57, 22.0], [-1.49, 4.01, 22.0], [0.0, 5.45, 22.0], [0.0, 2.68, 24.06], [-1.49, 4.12, 24.04], [-0.0, 5.56, 24.06], [-1.49, 1.23, 24.1], [-1.5, 4.23, 26.13], [0.01, 5.65, 26.15], [-1.49, 1.34, 26.15], [-0.0, 2.77, 26.15], [-2.98, 0.02, 28.19], [-1.48, 1.45, 28.35], [-2.99, 2.9, 28.19], [-1.49, 4.33, 28.12], [-2.99, 1.84, 7.5], [-4.48, 3.28, 7.5], [-2.99, 4.72, 7.5], [-4.48, 0.4, 7.5], [-4.48, 3.38, 9.57], [-2.99, 4.83, 9.57], [-4.48, 0.5, 9.57], [-2.99, 1.94, 9.57], [-2.99, 4.93, 11.64], [-4.48, 0.61, 11.64], [-2.99, 2.05, 11.64], [-4.48, 3.49, 11.64], [-4.48, 0.71, 13.72], [-2.99, 2.15, 13.72], [-4.48, 3.59, 13.72], [-2.99, 5.03, 13.72], [-2.99, 2.26, 15.79], [-4.48, 3.7, 15.79], [-2.99, 5.14, 15.79], [-4.48, 0.82, 15.79], [-4.48, 3.8, 17.86], [-2.99, 5.24, 17.86], [-4.48, 0.92, 17.86], [-2.99, 2.36, 17.86], [-2.99, 5.35, 19.93], [-4.48, 1.02, 19.93], [-2.99, 2.47, 19.93], [-4.48, 3.91, 19.93], [-4.48, 1.13, 22.0], [-2.99, 2.57, 22.0], [-4.48, 4.01, 22.0], [-2.99, 5.45, 22.0], [-2.99, 2.68, 24.07], [-4.48, 4.11, 24.1], [-2.98, 5.56, 24.07], [-4.48, 1.23, 24.04], [-4.47, 4.22, 26.15], [-2.99, 5.66, 26.12], [-4.47, 1.35, 26.13], [-2.98, 2.78, 26.12], [0.0, 0.01, 28.14], [-4.48, 1.45, 28.12], [0.0, 2.89, 28.14], [-4.49, 4.33, 28.36], [-1.45, 1.42, 42.35], [-4.44, 1.42, 42.72], [-4.44, 1.42, 39.77], [-1.45, 1.42, 39.65], [-1.45, 1.42, 36.86], [-4.43, 1.42, 36.86], [-4.44, 1.42, 33.99], [-1.46, 1.42, 33.93], [-1.58, 1.43, 30.67], [-4.54, 1.42, 31.21], [-4.44, 4.3, 42.35], [-1.45, 4.3, 42.72], [-1.45, 4.3, 39.77], [-4.43, 4.3, 39.65], [-4.43, 4.3, 36.86], [-1.45, 4.3, 36.86], [-1.44, 4.3, 33.99], [-4.42, 4.3, 33.93], [-4.36, 4.31, 30.67], [-1.38, 4.31, 31.21]], "largest_force_eV_per_A": 0.068}, "notes_on_the_results": {"warnings": ["Alone, the slab of CrN has states deep in its gap, as a face that isn't fully reconstructed does. Its bare levels, the dipole and the work may therefore be far from a real surface's, and so may the line-up where the crystals hardly bond.", "The Fermi level has reached r²SCAN's own conduction band, whose carriers hold it back, so the barriers are less sure. The edges are read just behind the relaxed atoms."]}, "run_times": ["structure search with the learned potential PET-MAD and D3 (108 atoms): 75 s on 16 vCPUs (AMD EPYC).", "r²SCAN+rVV10 potentials and edges of a bulk crystal in our DFT code (4 atoms): 5 s on 16 vCPUs (AMD EPYC).", "HSE06 band edges of a bulk crystal in our DFT code (4 atoms): 26 s on 16 vCPUs (Intel Xeon).", "r²SCAN+rVV10 relaxation of a slab in our DFT code, 3 runs (20 to 108 atoms): 31 to 1,903 s each on 16 vCPUs (AMD EPYC).", "r²SCAN+rVV10 single point of a slab in our DFT code (108 atoms): 236 s on 60 vCPUs (Intel Xeon).", "r²SCAN+rVV10 single point of a slab in our DFT code, 2 runs (20 to 88 atoms): 15 to 132 s each on 16 vCPUs (AMD EPYC)."]}